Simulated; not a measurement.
{"formula": "Ra4Te3Se", "space_group": "Cmmm", "property": "band gap", "method": {"name": "HSE06, without phonons or spin–orbit coupling, but for the values that name the coupling", "program": "dft", "known_error": "In our tests on 150 semiconductors to which it gave 1 to 4 eV, HSE06 missed the measured gap by 0.3 eV on average, and was up to about 1 eV too narrow in ionic ones."}, "notes": ["The change that spin–orbit coupling makes to the gap is from HSE06 made self-consistent with it.", "In our tests on 16 gaps under 4 eV, HSE06 with the coupling was 0.2 eV narrower than measured on average, and it can be 1 eV narrower in an ionic crystal.", "The remaining notes are on the crystal's structure and ground state.", "Nearly all the compounds of Ra from which the hull is built are copies of like elements' compounds, so a missing competing phase is likelier than usual."], "structure": {"cell": {"a": 10.067, "b": 14.228, "c": 5.028}, "sites": [["Ra", "4g", 0.2404, 0, 0], ["Ra", "4j", 0, 0.2448, 0.5], ["Te", "2c", 0.5, 0, 0.5], ["Te", "4e", 0.25, 0.25, 0], ["Se", "2d", 0, 0, 0.5]], "relaxed_in": "r²SCAN+rVV10", "starting_structure": "a guess, made by putting other elements into another crystal's structure, with its cell estimated from like compounds, by learned potentials and a fit to DFT's volumes"}, "values": {"band_gap_eV": 2.58, "gap_type": "direct", "valence_top_at": "Γ", "conduction_bottom_at": "Γ", "least_direct_gap_eV": 2.58, "band_gap_with_spin_orbit_eV": 2.29, "least_direct_gap_with_spin_orbit_eV": 2.29}, "ground_state": {"method": "r²SCAN+rVV10", "program": "dft", "energy_above_hull_meV_per_atom": 14, "band_gap_eV": 2.16, "band_gap_with_spin_orbit_eV": 1.91, "magnetic_order": "none"}, "run_times": {"this_property": ["HSE06 single point with band energies (8 atoms, 45 k-points, bands at 5 k-points): 26 s on 32 vCPUs (Intel Xeon).", "HSE06 single point (8 atoms, 12 k-points): 13 s on 16 vCPUs (Intel Xeon).", "HSE06+SOC single point (8 atoms, 12 k-points): 3.1 min on 32 vCPUs (Intel Xeon).", "Together these used 1.9 vCPU-hours."]}}